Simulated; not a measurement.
{"series": "Wet etching by OH⁻, with 3 further water molecules: M(OH)₂(H₂O)–NH₂", "what_changes": "the element M", "about": "These values are gathered from the members' own records, and the series may have further members that aren't given here. A pair of members is compared in the methods that have both. The methods disagree on it if two put it in opposite orders, each by more than any stated margin, and it's otherwise too close to tell if one is within that margin. Signs are counted likewise. A percentage is null where the mean size is within the margin. Agreement between methods doesn't show that they're right.", "quantities": [{"quantity": "the free-energy barrier at 25 °C, in kJ/mol, as the largest rise from the separate reactants, their complex or an intermediate", "methods_and_checks": ["Each cluster is a free molecule, whose name gives the bond that breaks after a dash, or as atoms 1 and 2 of its SMILES, and one step's rate isn't a film's etch rate. The functionals' values are def2-TZVPD single points by PySCF 2.15.1, in SMD water unless another continuum is named, on B3LYP-D4's structures, which a learned potential proposed, and with B3LYP-D4's vibrations. Any CCSD(T) is Psi4 1.11's DLPNO, with MP2's correction to the basis limit and ωB97M-V's solvation. The separate reactants are the cluster alone, and the etchant with its waters, each at 1 mol/L but for water, which is pure. Every method's barrier is along the path whose top is the lowest found by ωB97M-V, though it may start from a minimum beside that path, and every method's highest free energy is on that same path, which needn't be the lowest by the other methods. These calculations missed their check against measurements. ωB97M-V's barriers are 13 kJ/mol (17%) off on average for molecules in water, and order 49 of 53 clearly different pairs rightly, but its differences are about as far off as the measured ones are large. Against films' etch rates it's 27 kJ/mol (30%) off for Si, Ge and their compounds, and 44 (54%) too low for metals' oxides. It orders only 24 of 35 clear pairs of films rightly, and wrongly makes nitride faster than silica in dilute HF, and Ge slower than Si in H₂O₂.", "A metal starts with at most four neighbours here, fewer than it has in many solids, and so may react far more easily than its film. Its levels include its uptake of water, which is taken to be fast, so they aren't like for like with a nonmetal's. It can take up only the case's own few waters, which it shares with any second metal, so it may still have too few.", "Water's own path also runs in such a bath, so a barrier above water's doesn't mean that this etchant slows the step."], "members": [{"member": "Al(OH)₂(H₂O)–NH₂", "note": "Hydrolysis. The cluster's form has NH₃(Al) and OH(Al) in place of the named form's NH₂(Al) and OH₂(Al), since none was found that is clearly lower by ωB97M-V.", "ωB97M-V": 3.9, "PBE0-D3(BJ)": 3.4, "r²SCAN-D4": 7.4, "LC-ωPBE-D3(BJ)": 6.1, "CCSD(T)": 1.6, "ωB97M-V in C-PCM": 0.0}, {"member": "Ga(OH)₂(H₂O)–NH₂", "note": "Hydrolysis. The cluster's form has NH₃(Ga) and OH(Ga) in place of the named form's NH₂(Ga) and OH₂(Ga), since none was found that is clearly lower by ωB97M-V.", "ωB97M-V": 4.1, "PBE0-D3(BJ)": 5.8, "r²SCAN-D4": 8.5, "LC-ωPBE-D3(BJ)": 10.8, "ωB97M-V in C-PCM": 0.0}, {"member": "In(OH)₂(H₂O)–NH₂", "note": "Hydrolysis. The cluster's form has NH₃(In) and OH(In) in place of the named form's NH₂(In) and OH₂(In), since none was found that is clearly lower by ωB97M-V.", "ωB97M-V": 27.9, "PBE0-D3(BJ)": 24.9, "r²SCAN-D4": 31.1, "LC-ωPBE-D3(BJ)": 27.7, "ωB97M-V in C-PCM": 23.2}], "agreement": {"margin": 4.0, "all methods": {"on_each_member's_sign": {"agree": 1, "disagree": 0, "too_close_to_tell": 2}, "on_each_pair's_order": {"agree": 2, "disagree": 0, "too_close_to_tell": 1}}, "PBE0-D3(BJ) against ωB97M-V": {"on_each_member's_sign": {"agree": 2, "disagree": 0, "too_close_to_tell": 1}, "on_each_pair's_order": {"agree": 2, "disagree": 0, "too_close_to_tell": 1}, "mean_difference": -0.6, "mean_absolute_difference_as_percent_of_the_mean_size": 14.5, "mean_absolute_difference_in_changes_between_members_as_percent_of_their_mean_size": 19.6}, "r²SCAN-D4 against ωB97M-V": {"on_each_member's_sign": {"agree": 2, "disagree": 0, "too_close_to_tell": 1}, "on_each_pair's_order": {"agree": 2, "disagree": 0, "too_close_to_tell": 1}, "mean_difference": 3.7, "mean_absolute_difference_as_percent_of_the_mean_size": 30.9, "mean_absolute_difference_in_changes_between_members_as_percent_of_their_mean_size": 5.0}, "LC-ωPBE-D3(BJ) against ωB97M-V": {"on_each_member's_sign": {"agree": 2, "disagree": 0, "too_close_to_tell": 1}, "on_each_pair's_order": {"agree": 2, "disagree": 0, "too_close_to_tell": 1}, "mean_difference": 2.9, "mean_absolute_difference_as_percent_of_the_mean_size": 25.3, "mean_absolute_difference_in_changes_between_members_as_percent_of_their_mean_size": 28.8}, "ωB97M-V in C-PCM against ωB97M-V": {"on_each_member's_sign": {"agree": 1, "disagree": 0, "too_close_to_tell": 2}, "on_each_pair's_order": {"agree": 2, "disagree": 0, "too_close_to_tell": 1}, "mean_difference": -4.23, "mean_absolute_difference_as_percent_of_the_mean_size": 35.4, "mean_absolute_difference_in_changes_between_members_as_percent_of_their_mean_size": 3.3}}}, {"quantity": "the path's highest free energy above the separate reactants at 25 °C, in kJ/mol", "methods_and_checks": ["Each cluster is a free molecule, whose name gives the bond that breaks after a dash, or as atoms 1 and 2 of its SMILES, and one step's rate isn't a film's etch rate. The functionals' values are def2-TZVPD single points by PySCF 2.15.1, in SMD water unless another continuum is named, on B3LYP-D4's structures, which a learned potential proposed, and with B3LYP-D4's vibrations. Any CCSD(T) is Psi4 1.11's DLPNO, with MP2's correction to the basis limit and ωB97M-V's solvation. The separate reactants are the cluster alone, and the etchant with its waters, each at 1 mol/L but for water, which is pure. Every method's barrier is along the path whose top is the lowest found by ωB97M-V, though it may start from a minimum beside that path, and every method's highest free energy is on that same path, which needn't be the lowest by the other methods. These calculations missed their check against measurements. ωB97M-V's barriers are 13 kJ/mol (17%) off on average for molecules in water, and order 49 of 53 clearly different pairs rightly, but its differences are about as far off as the measured ones are large. Against films' etch rates it's 27 kJ/mol (30%) off for Si, Ge and their compounds, and 44 (54%) too low for metals' oxides. It orders only 24 of 35 clear pairs of films rightly, and wrongly makes nitride faster than silica in dilute HF, and Ge slower than Si in H₂O₂.", "A metal starts with at most four neighbours here, fewer than it has in many solids, and so may react far more easily than its film. Its levels include its uptake of water, which is taken to be fast, so they aren't like for like with a nonmetal's. It can take up only the case's own few waters, which it shares with any second metal, so it may still have too few.", "Water's own path also runs in such a bath, so a barrier above water's doesn't mean that this etchant slows the step."], "members": [{"member": "Al(OH)₂(H₂O)–NH₂", "ωB97M-V": -13.3, "PBE0-D3(BJ)": -6.1, "r²SCAN-D4": -12.5, "LC-ωPBE-D3(BJ)": -2.3, "CCSD(T)": -13.7, "ωB97M-V in C-PCM": -21.1}, {"member": "Ga(OH)₂(H₂O)–NH₂", "ωB97M-V": -1.2, "PBE0-D3(BJ)": 5.8, "r²SCAN-D4": -1.9, "LC-ωPBE-D3(BJ)": 10.8, "ωB97M-V in C-PCM": -11.2}, {"member": "In(OH)₂(H₂O)–NH₂", "ωB97M-V": 3.8, "PBE0-D3(BJ)": 8.3, "r²SCAN-D4": 0.7, "LC-ωPBE-D3(BJ)": 13.5, "ωB97M-V in C-PCM": -14.0}], "agreement": {"margin": 4.0, "all methods": {"on_each_member's_sign": {"agree": 0, "disagree": 2, "too_close_to_tell": 1}, "on_each_pair's_order": {"agree": 2, "disagree": 0, "too_close_to_tell": 1}}, "PBE0-D3(BJ) against ωB97M-V": {"on_each_member's_sign": {"agree": 1, "disagree": 0, "too_close_to_tell": 2}, "on_each_pair's_order": {"agree": 2, "disagree": 0, "too_close_to_tell": 1}, "mean_difference": 6.23, "mean_absolute_difference_as_percent_of_the_mean_size": 102.2, "mean_absolute_difference_in_changes_between_members_as_percent_of_their_mean_size": 15.8}, "r²SCAN-D4 against ωB97M-V": {"on_each_member's_sign": {"agree": 1, "disagree": 0, "too_close_to_tell": 2}, "on_each_pair's_order": {"agree": 2, "disagree": 0, "too_close_to_tell": 1}, "mean_difference": -1.0, "mean_absolute_difference_as_percent_of_the_mean_size": 25.1, "mean_absolute_difference_in_changes_between_members_as_percent_of_their_mean_size": 22.8}, "LC-ωPBE-D3(BJ) against ωB97M-V": {"on_each_member's_sign": {"agree": 0, "disagree": 0, "too_close_to_tell": 3}, "on_each_pair's_order": {"agree": 2, "disagree": 0, "too_close_to_tell": 1}, "mean_difference": 10.9, "mean_absolute_difference_as_percent_of_the_mean_size": 178.7, "mean_absolute_difference_in_changes_between_members_as_percent_of_their_mean_size": 13.5}, "ωB97M-V in C-PCM against ωB97M-V": {"on_each_member's_sign": {"agree": 1, "disagree": 0, "too_close_to_tell": 2}, "on_each_pair's_order": {"agree": 2, "disagree": 0, "too_close_to_tell": 1}, "mean_difference": -11.9, "mean_absolute_difference_as_percent_of_the_mean_size": 194.5, "mean_absolute_difference_in_changes_between_members_as_percent_of_their_mean_size": 58.5}}}]}